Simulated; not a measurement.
{"title": "Te (adatom) + Ge (top layer) → Te (top layer) + Ge (adatom), on Si(001)-2×1, with its top layer of Ge", "sort": "incorporation of an adatom", "process": "epitaxy on Si from the vapour, or its doping, pretreatment or contamination", "equation": "Te (adatom) + Ge (top layer) → Te (top layer) + Ge (adatom)", "surface": "Si(001)-2×1, with its top layer of Ge: rows of dimers, eight to a cell. It is clean.", "series": [{"series": "incorporation of an adatom, as the dopant changes (crystal: Si; face: (001)-2×1; cover: none; top layers: with its top layer of Ge)", "what_changes": "the dopant", "here": "Te"}, {"series": "incorporation of an adatom, as the top layers change (dopant: Te; crystal: Si; face: (001)-2×1; cover: none)", "what_changes": "the top layers", "here": "with its top layer of Ge"}], "method": {"slab": "The slab has 7 atomic layers, and was built at the bulk's r²SCAN+rVV10 lattice constants. Its lowest two layers are held, as is the underside's ending of H. The top's reconstruction and cover were chosen, and weren't tested against others. For this record DFT relaxed all but the 64 held atoms of the slab's 145 (Ge₁₆Si₉₆H₃₂Te), in a periodic cell of 15.37 by 15.37 Å at 90° (2.36 nm²) that is 25 Å high. Any DFT that went into making the slab beforehand, as for its lattice constants, was done in our DFT code, another plane-wave PAW code.", "dft": "Plane-wave PAW DFT in VASP 6.6.1, with a cutoff of 500 eV, the single k-point (0.25, 0.25), Gaussian smearing of 0.02 eV and a dipole correction. The PAW datasets are VASP's Ge_d, H_GW, Si and Te, whose projectors are applied in real space on slabs. Structures were converged on r²SCAN+rVV10's own forces, to 0.03 eV/Å unless a doubt says otherwise, by our optimiser, in which a learned potential only chooses the next point. Each energy is then a single point from a fresh start, with its total moment held at a whole number. Where a closed shell on a slab had orbitals that polarise easily, or a narrow gap, a start with opposed moments was tried too, and a triplet if that won, if the gap was narrow or, in r²SCAN+rVV10, if one atom had filled and empty levels close together. A molecule with a small gap was tried at other total moments. Other methods began from r²SCAN+rVV10's moments, and on a slab kept an open shell's total. The lowest state is given, and that search can miss a lower one. The values in HSE06-D3(BJ), rev-vdW-DF2 and RPBE are such single points on r²SCAN+rVV10's structures, and not those methods' own minima or saddles. RPBE has no dispersion term, so can put a state that dispersion binds, as it does a large adsorbed molecule, far too high. Short launches in RPBE start each run, seed its spins, and print the charges of r²SCAN+rVV10's orbitals, which they then hold still. Their energies and forces, of which VASP can warn, aren't used.", "search": "Where a state's sites or forms were searched, that was done with the potential PET-MAD (PET-MAD-S 1.6, learned from r²SCAN without spin), with D3(BJ) added. DFT relaxed the lowest few, and its lowest is given, passing over any that were seen to have split or swapped atoms. A lower form may exist."}, "known_errors": ["This sort of energy hasn't been checked against measurements. These checks, and any counts of repeated searches, are from calculations in our DFT code, another code. On our DFT code's structures for 81 cases, VASP's barriers and energies differed from that code's by a mean 0.016 eV in r²SCAN+rVV10 (1.4% of their mean size), by 0.009 eV or less in HSE06-D3(BJ) and RPBE (under 1%), and by 0.031 eV in rev-vdW-DF2 (3%). In the 38 quickest of 64 cases that were repeated whole, r²SCAN+rVV10's values differed by a median 0.013 eV (1%). But three of those searches ended with another path or site, and had values up to fourfold, or 1.5 eV, apart.", "In our DFT code, a finer k-mesh moved barriers and reaction energies by under 0.01 eV on average (under 1%), and by 0.17 eV at most.", "Energies are electronic ones, extrapolated to no smearing, with no zero-point, thermal or entropy terms and no spin–orbit coupling. They hold for this slab and coverage, and the slab's size wasn't varied for this case."], "doubts": ["Some of these results are doubtful; see the notes after them."], "values": [{"quantity": "incorporation energy", "definition": "The change in energy as an adatom of Te and one Ge atom of the top layer swap roles, which is negative where that is favoured. Each adatom is in the lowest place that was found near the site, other than those in which it enters the lattice, which can be lower. No path between the two was calculated.", "eV": {"r²SCAN+rVV10": -0.3, "HSE06-D3(BJ)": -0.35, "rev-vdW-DF2": -0.51, "RPBE": -0.33}, "agreement": "The slab's 3 methods with dispersion agree on the sign, and span 0.21 eV, or 70% of r²SCAN+rVV10's value. RPBE, without dispersion, has the same sign as r²SCAN+rVV10."}], "notes": ["HSE06-D3(BJ)'s exact exchange is on VASP's coarser grid (PRECFOCK = Fast). "], "states": {"about": "All of these are r²SCAN+rVV10's, unless a key names another method. An atom's number is its place in the cell, and a bonded neighbour is any atom within about 1.3 times the sum of the covalent radii, which at a saddle can be a mere contact. A slab's gap and edges are those of the whole thin slab at its k-points, surface states and underside included, so they aren't the material's own. Those points omit Γ, so they can overstate even the slab's gap, and serve only to compare states. The dipole is the whole cell's, and is positive where its positive end is on top. Bader's charges are left out where their basins were doubtful, and on a slab with covalent bonds between like atoms, where their signs can mislead. Hirshfeld's are on another scale, and are usually several times smaller. ", "each": [{"state": "Te as an adatom", "formula": "Ge₁₆Si₉₆H₃₂Te", "forms_relaxed_by_dft": 8, "bonded_neighbours_Å": {"Te145": "Ge12 2.58, Ge11 2.62", "Ge11": "Si27 2.38, Si23 2.38, Ge12 2.47, Te145 2.62"}, "hirshfeld_charges_e": {"Te145": -0.04, "Ge11": 0.0}, "gap_eV": {"r²SCAN+rVV10": 0.81, "HSE06-D3(BJ)": 1.18}, "band_edges_from_the_vacuum_eV": {"r²SCAN+rVV10": {"highest_filled": -5.32, "lowest_empty": -4.5}, "HSE06-D3(BJ)": {"highest_filled": -5.43, "lowest_empty": -4.26}}, "dipole_e_Å": -0.12, "positions_Å": "Ge11 8.28 7.69 14.84; Ge12 10.75 7.69 14.87; Si23 7.77 5.61 13.80; Si27 7.77 9.77 13.80; Te145 9.54 7.69 17.14"}, {"state": "Te in the top layer, and the Ge atom that it displaced as an adatom nearby", "formula": "Ge₁₆Si₉₆H₃₂Te", "forms_relaxed_by_dft": 8, "bonded_neighbours_Å": {"Ge145": "Ge3 2.47, Ge15 2.57, Si31 2.50", "Te11": "Si27 2.59, Si23 2.61, Ge12 2.85"}, "hirshfeld_charges_e": {"Ge145": 0.06, "Te11": 0.09}, "gap_eV": {"r²SCAN+rVV10": 0.74, "HSE06-D3(BJ)": 1.09}, "band_edges_from_the_vacuum_eV": {"r²SCAN+rVV10": {"highest_filled": -5.18, "lowest_empty": -4.44}, "HSE06-D3(BJ)": {"highest_filled": -5.28, "lowest_empty": -4.19}}, "dipole_e_Å": -0.06, "positions_Å": "Ge3 8.54 15.30 15.08; Te11 8.16 7.67 15.28; Ge12 11.01 7.69 15.44; Ge15 8.30 11.61 15.21; Si23 7.79 5.59 13.74; Si27 7.74 9.73 13.77; Si31 7.72 13.39 13.59; Ge145 6.92 13.65 15.94"}]}, "notes_on_the_results": {"doubts": ["As DFT relaxed the state “Te in the top layer, and the Ge atom that it displaced as an adatom nearby”, Te11–Si39 and Te11–Si43 parted."]}, "run_times": ["relaxations with the learned potential PET-MAD and D3(BJ), 2 runs (145 atoms): 197 to 456 s each on 8 vCPUs (AMD EPYC).", "r²SCAN+rVV10 relaxation in VASP, with the learned potential PET-MAD choosing the steps, 17 runs (145 atoms): 993 to 10,620 s each on 32 vCPUs (AMD EPYC, Intel Xeon).", "r²SCAN+rVV10 single point in VASP, after a rough start in RPBE, 17 runs (145 atoms): 1,674 to 5,095 s each on 32 vCPUs (AMD EPYC, Intel Xeon).", "rev-vdW-DF2 single point in VASP, after a rough start in RPBE, 2 runs (145 atoms): 573 to 1,602 s each on 16 vCPUs (AMD EPYC, Intel Xeon).", "RPBE single point in VASP, after a rough start in RPBE, 2 runs (145 atoms): 392 to 1,028 s each on 16 vCPUs (AMD EPYC, Intel Xeon).", "HSE06-D3(BJ) single point in VASP, after a rough start in RPBE, 2 runs (145 atoms): 1,517 to 2,985 s each on 32 vCPUs (AMD EPYC)."]}